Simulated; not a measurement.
{"formula": "Ca2Ru7B8", "space_group": "P4_2/m", "property": "plasma frequency and Fermi velocity", "method": {"name": "r²SCAN", "program": "The DFT code and BoltzTraP2 26.3.1", "known_error": "In our tests on 28 metals, its plasma frequencies missed the measured ones by 13% in the median and were mostly too high, most of all in the magnets Fe and FeSn, at 1.7 and 2.6 times the measured."}, "notes": ["BoltzTraP2 interpolated the bands from 1414 irreducible k-points. The sums over the Fermi surface are at 300 K, without spin–orbit coupling. The plasma frequency is Drude's, unscreened. All electrons are taken to have one mean free path λ, which isn't calculated. Correlations that make electrons heavier are left out."], "values": {"plasma_frequency_eV": 1.94, "rms_fermi_velocity_1e5_m_per_s": 2.46, "resistivity_times_mean_free_path_1e-16_ohm_m2": 35.1, "lowest_plasma_frequency_eV": 1.82, "highest_plasma_frequency_eV": 2.16, "resistivity_times_mean_free_path_along_best_axis_1e-16_ohm_m2": 28.7, "resistivity_times_mean_free_path_along_worst_axis_1e-16_ohm_m2": 39.5}, "structure": {"cell": {"a": 6.401, "c": 10.034}, "sites": [["Ca", "4j", 0.1139, 0.2666, 0], ["Ru", "2e", 0, 0, 0.25], ["Ru", "4j", 0.4059, 0.7117, 0], ["Ru", "8k", 0.2049, 0.6064, 0.2559], ["B", "4h", 0.5, 0.5, 0.159], ["B", "4i", 0, 0.5, 0.4116], ["B", "8k", 0.1021, 0.2729, 0.3324]], "relaxed_in": "r²SCAN", "starting_structure": "a guess, made by putting other elements into another crystal's structure, and relaxing or resizing it with learned potentials"}, "ground_state": {"method": "r²SCAN", "program": "dft", "energy_above_hull_meV_per_atom": 0, "magnetic_order": "none"}, "notes_on_the_results": {"notes": ["The plasma frequency is 1.82 eV in the ab plane and 2.16 along c, with a root mean square of 1.94. On their own k-mesh, these sums have 0.29 states per eV and atom at the Fermi level.", "The resistivity times λ is 39.5 × 10⁻¹⁶ Ω m² in the ab plane and 28.7 along c, with a harmonic mean of 35.1."]}, "run_times": {"this_property": ["r²SCAN single point with band energies, 10 runs (34 atoms, 108 k-points): from 12 s (bands at 35 k-points) to 2.6 min (bands at 707 k-points) on 16 vCPUs, summing to 11 min.", "BoltzTraP2, band interpolation and Boltzmann transport, 5 runs (34 atoms, 7 bands): from 2 s (81 irreducible k-points) to 10 s (1,414 irreducible k-points) on 4 vCPUs (Intel Xeon), summing to 22 s.", "Together these used 3.1 vCPU-hours."]}}